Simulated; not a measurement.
{"material": "P4₂/mmc PtS(110) on F-43m CdTe(110)", "family": "junctions of semiconductors and insulators", "design": {"substrate": "CdTe", "film": "PtS", "fit": 1}, "method": "One abrupt interface between two stoichiometric slabs in vacuum, at 0 K, with the film strained to the substrate. Indices are on the axes of each space group's standard setting. Each crystal was relaxed beforehand in r²SCAN+rVV10 in VASP. The learned potential PET-MAD ranked its faces and endings, and with D3 chose the arrangement, and but for magnetic metals and some other magnets set the film's thinning and inner displacements and each slab's far face, which DFT holds as they are. r²SCAN+rVV10 in our DFT code (PAW, 480 eV, dipole correction) relaxed up to 6 Å on each side of the interface, and the same atoms of each slab alone, for up to three pairs of endings. The values are those of the pair with the highest work of separation less the cost of its two cuts, which is the potential's less what the bare slabs gain in DFT. Band edges are those of the unstrained bulk crystals in HSE06, plus any spin–orbit shift from r²SCAN in VASP, lined up by the atoms' potentials in each slab's middle, and followed to the interface along any field there.", "check_against_measurements": {"summary": "The valence offsets were compared with published measurements on 103 pairs, whatever face was measured, and the conduction offsets on 40, many of them derived from measured gaps. They were 0.91 and 0.93 eV off (root mean square). Half of the valence offsets were within 0.38 eV, but 19 missed by over 1 eV, and the worst by 3.9 eV. Sorted afterwards, those with a face that is said to be made neutral by a partly filled plane, or with a warning of a field, did no better than predicting no change, and those with a gap of over 6 eV were about 1.2 eV off. The work and the dipole are unchecked. About a fifth of the library was added after this comparison: most of its magnets, ordered alloys and semimetals, every crystal of over 24 atoms, and those with Pr, Nd or a noble gas.", "properties": {"valence offset": {"bar": "missed, with a mean error in a change of 0.92 eV, against a bar of 0.35 and 1.76 for predicting no change", "least_change_taken_as_resolved": "0.95 eV"}, "conduction offset": {"bar": "missed, with a mean error in a change of 0.70 eV, against a bar of 0.35 and 1.42 for predicting no change", "least_change_taken_as_resolved": "0.95 eV"}}}, "known_limit": "Our DFT code often warns that a k-mesh, which is shifted off Γ, lacks the crystal's symmetry. For 107 bulk crystals with that warning, the HSE06 gaps were within 0.1 eV of VASP's. Its effect on the slabs is untested.", "warnings": ["Nothing tests how far the two crystals would react in time, or whether this interface could be grown. Other faces, endings or oxygen contents can give very different values."], "caution": "Some of these results are doubtful; see the notes after them.", "substrate": {"formula": "CdTe", "space_group": "F-43m", "lattice_lengths_A": [6.527, 6.527, 6.527], "face": "(110)", "cells_in_the_ending": 1, "outer_planes_before_relaxing": "CdTe, CdTe at 2.3 Å", "on_the_relaxed_bare_face": "each element's outermost atom lies at a depth of 0.0 Å for Te and 0.8 Å for Cd", "hse06_gap_eV": 1.29, "r2scan_rvv10_gap_without_spin_orbit_coupling_eV": 1.17, "spin_orbit_coupling_included": true, "bare_ionisation_energy_eV": 5.45, "bare_electron_affinity_eV": 4.16}, "film": {"formula": "PtS", "space_group": "P4_2/mmc", "lattice_lengths_A": [3.476, 3.476, 6.121], "face": "(110)", "cells_in_the_ending": 1, "outer_planes_before_relaxing": "Pt, S₂ at 1.2 Å, Pt₂ at 2.5 Å (the cut goes through a plane of Pt₂, and leaves it partly filled, with Pt)", "on_the_relaxed_bare_face": "each element's outermost atom lies at a depth of 0.0 Å for S and 0.1 Å for Pt", "note": "The lattice lengths are the unstrained crystal's, and the bare levels the strained film's.", "hse06_gap_eV": 1.57, "r2scan_rvv10_gap_without_spin_orbit_coupling_eV": 0.8, "spin_orbit_coupling_included": true, "bare_ionisation_energy_eV": 6.28, "bare_electron_affinity_eV": 4.72}, "fit": "4 cells of PtS(110) on 4 of CdTe(110), with [1-1-1] along [1-1-2], in 120.5 Å² and 224 atoms; the film is strained by +3.2% and −3.0% in the plane and +0.1% along its normal", "values": {"valence_offset_eV": -0.17, "conduction_offset_eV": 0.11, "work_of_separation_J_per_m2": 0.71, "shortest_distance_across_A": 2.53, "interface_dipole_eV": 0.67, "alignment": "between types I and II, as the two conduction edges are nearly level"}, "standard_errors": {}, "definitions": {"valence_offset_eV": "The film's valence edge less the substrate's.", "conduction_offset_eV": "The film's conduction edge less the substrate's.", "work_of_separation_J_per_m2": "The energy to part the interface into two relaxed slabs, with the film still strained.", "shortest_distance_across_A": "The shortest distance between an atom of the substrate and one of the film.", "interface_dipole_eV": "How far joining raises the film's levels against the substrate's, from where a common vacuum level puts them."}, "search": ["the learned potential PET-MAD, with D3's dispersion, relaxed 32 placings, and has a work of separation of 0.73 J/m² for this one", "CdTe ends, before relaxing and in one cell of its face, in CdTe, CdTe at 2.3 Å", "PtS ends, before relaxing and in one cell of its face, in Pt, S₂ at 1.2 Å, Pt₂ at 2.5 Å (the cut goes through a plane of Pt₂, and leaves it partly filled, with Pt)"], "other_endings": [], "bonding": "shortest distance across 2.53 Å (S–Cd, the film's atom first); contacts within 1.17 times their covalent radii and 0.7 Å of both atoms' shortest: S–Cd 3.3 per nm² at 2.53–2.71 Å, Pt–Te 5.0 per nm² at 2.59–3.01 Å, Pt–Cd 5.8 per nm² at 2.77–3.06 Å", "structure": {"cell_A": [[4.615, 6.527, 0.0], [-13.846, 6.527, 0.0], [0.0, 0.0, 57.6]], "symbols": "Cd Te Cd Te Cd Te Cd Te Cd Te Cd Te Cd Te Cd Te Cd Te Cd Te Cd Te Cd Te Cd Te Cd Te Cd Te Cd Te Cd Te Cd Te Cd Te Cd Te Cd Te Cd Te Cd Te Cd Te Cd Te Cd Te Cd Te Cd Te Cd Te Cd Te Cd Te Cd Te Cd Te Cd Te Cd Te Cd Te Cd Te Cd Te Cd Te Cd Te Pt S S Pt Pt S S Pt Pt S S Pt Pt S S Pt Pt S S Pt Pt S S Pt Pt S S Pt Pt S S Pt Pt S S Pt Pt S S Pt Pt S S Pt Pt S S Pt Pt S S Pt Pt S S Pt Pt S S Pt Pt S S Pt Pt S S Pt Pt S S Pt Pt S S Pt Pt S S Pt Pt S S Pt Pt S S Pt Pt S S Pt Pt S S Pt Pt S S Pt Pt S S Pt Pt S S Pt Pt S S Pt Pt S S Pt Pt S S Pt Pt S S Pt Pt S S Pt Pt S S Pt Pt S S Pt Pt S S Pt Pt S S Pt", "substrate_atoms": 80, "positions_from_the_learned_potential_A": [[-6.93, 10.26, 7.99], [-9.23, 11.57, 7.19], [-9.23, 6.46, 9.61], [-6.93, 8.11, 9.73], [-6.92, 9.79, 12.0], [-9.23, 11.42, 12.0], [-9.23, 13.05, 14.3], [-6.92, 8.16, 14.3], [-6.92, 9.79, 16.61], [-9.23, 11.42, 16.61], [-9.23, 6.53, 18.92], [-6.92, 8.16, 18.92], [-6.92, 9.79, 21.23], [-9.23, 11.42, 21.23], [-9.23, 6.53, 23.53], [-6.92, 8.16, 23.53], [-7.17, 9.88, 25.79], [-9.34, 11.61, 26.03], [-8.95, 6.1, 28.25], [-7.01, 8.47, 28.26], [-6.93, 3.73, 7.99], [-9.23, 5.04, 7.19], [-4.62, 6.46, 9.61], [-2.31, 8.11, 9.73], [-2.31, 9.79, 12.0], [-9.23, 4.9, 12.0], [-9.23, 6.53, 14.3], [-2.31, 8.16, 14.3], [-6.92, 3.26, 16.61], [-9.23, 4.9, 16.61], [-4.62, 6.53, 18.92], [-2.31, 8.16, 18.92], [-2.31, 9.79, 21.23], [-9.23, 4.9, 21.23], [-4.62, 6.53, 23.53], [-2.31, 8.16, 23.53], [-6.99, 3.36, 25.66], [-9.3, 4.88, 25.73], [-4.74, 6.31, 28.05], [-3.1, 8.62, 28.06], [2.3, 3.73, 7.99], [-0.0, 5.04, 7.19], [-9.23, 12.99, 9.61], [-11.54, 8.11, 9.73], [2.31, 3.26, 12.0], [-0.0, 4.9, 12.0], [0.0, 6.53, 14.3], [-11.54, 8.16, 14.3], [2.31, 3.26, 16.61], [0.0, 4.9, 16.61], [0.0, 0.0, 18.92], [-11.54, 8.16, 18.92], [-11.54, 9.79, 21.23], [-0.0, 4.9, 21.23], [0.0, 0.0, 23.53], [-11.54, 8.16, 23.53], [2.25, 3.4, 25.79], [0.11, 5.21, 26.04], [-8.53, 12.66, 29.25], [-11.39, 7.54, 27.61], [-2.31, 3.73, 7.99], [-4.62, 5.04, 7.19], [-0.0, 6.46, 9.61], [-2.31, 1.58, 9.73], [-2.31, 3.26, 12.0], [-4.62, 4.9, 12.0], [-4.62, 6.53, 14.3], [-2.31, 1.63, 14.3], [-2.31, 3.26, 16.61], [-4.62, 4.9, 16.61], [0.0, 6.53, 18.92], [-2.31, 1.63, 18.92], [-2.31, 3.26, 21.23], [-4.62, 4.9, 21.23], [0.0, 6.53, 23.53], [-2.31, 1.63, 23.53], [-1.96, 3.48, 25.6], [-4.59, 4.79, 25.74], [-0.84, 9.06, 29.55], [-2.78, 2.4, 28.16], [-0.71, 5.59, 50.4], [1.75, 2.49, 50.41], [-9.32, 10.28, 50.3], [0.16, 3.51, 49.02], [2.4, 6.88, 49.09], [1.38, 5.16, 47.89], [4.2, 6.09, 47.74], [-0.34, 6.05, 46.61], [3.12, 4.41, 46.58], [-11.87, 9.3, 45.43], [-8.99, 10.11, 45.31], [0.24, 3.59, 44.14], [2.55, 6.85, 44.14], [1.4, 5.22, 42.97], [-9.56, 12.56, 42.85], [-0.33, 6.04, 41.68], [-10.72, 10.93, 41.68], [-11.87, 9.3, 40.51], [-8.99, 10.11, 40.39], [0.24, 3.59, 39.22], [2.55, 6.85, 39.21], [1.4, 5.22, 38.05], [-9.56, 12.56, 37.93], [-0.33, 6.04, 36.76], [-10.72, 10.93, 36.75], [-11.87, 9.3, 35.59], [-8.99, 10.11, 35.47], [0.25, 3.57, 34.34], [2.54, 6.9, 34.27], [1.39, 5.22, 33.17], [4.31, 6.14, 32.99], [-0.44, 5.9, 31.94], [3.11, 4.55, 31.75], [-11.7, 9.35, 30.49], [-8.94, 10.35, 30.58], [2.74, 6.92, 29.78], [-7.63, 8.85, 50.4], [-5.17, 5.76, 50.41], [-2.4, 7.01, 50.3], [-6.77, 6.77, 49.02], [-4.52, 10.15, 49.09], [-5.54, 8.42, 47.89], [-2.72, 9.35, 47.74], [-7.27, 9.31, 46.61], [-3.81, 7.67, 46.58], [-4.95, 6.03, 45.43], [-2.06, 6.85, 45.31], [-6.68, 6.85, 44.14], [-4.37, 10.12, 44.14], [-5.53, 8.48, 42.97], [-2.64, 9.3, 42.85], [-7.26, 9.3, 41.68], [-3.79, 7.67, 41.68], [-4.95, 6.03, 40.51], [-2.06, 6.85, 40.39], [-6.68, 6.85, 39.22], [-4.37, 10.12, 39.21], [-5.53, 8.48, 38.05], [-2.64, 9.3, 37.93], [-7.26, 9.3, 36.76], [-3.79, 7.67, 36.75], [-4.95, 6.03, 35.59], [-2.06, 6.85, 35.47], [-6.68, 6.88, 34.31], [-4.37, 10.09, 34.28], [-5.54, 8.49, 33.1], [-2.69, 9.15, 32.97], [-7.28, 9.49, 31.92], [-3.84, 7.45, 31.86], [-5.0, 5.87, 30.65], [-2.19, 6.4, 30.58], [-4.93, 9.95, 29.43], [-6.48, 3.95, 50.4], [0.6, 7.39, 50.41], [-1.24, 2.12, 50.3], [-1.0, 8.4, 49.02], [-3.36, 5.25, 49.09], [-4.38, 3.53, 47.89], [-1.57, 4.46, 47.74], [-6.11, 4.42, 46.61], [-2.65, 2.78, 46.58], [0.82, 7.66, 45.43], [-0.91, 1.96, 45.31], [-0.91, 8.48, 44.14], [-3.22, 5.22, 44.14], [-4.37, 3.59, 42.97], [-1.49, 4.4, 42.85], [-6.1, 4.4, 41.68], [-2.64, 2.77, 41.68], [0.82, 7.66, 40.51], [-0.91, 1.96, 40.39], [-0.91, 8.48, 39.22], [-3.22, 5.22, 39.21], [-4.37, 3.59, 38.05], [-1.49, 4.4, 37.93], [-6.1, 4.4, 36.76], [-2.64, 2.77, 36.75], [0.82, 7.66, 35.59], [-0.91, 1.96, 35.47], [-0.94, 8.48, 34.32], [-3.25, 5.21, 34.31], [-4.45, 3.58, 33.15], [-1.53, 4.3, 33.12], [-6.2, 4.24, 31.72], [-2.66, 2.63, 32.01], [0.71, 7.53, 30.89], [-0.81, 2.14, 30.71], [-3.36, 4.48, 29.76], [0.44, 0.69, 50.4], [-6.32, 10.65, 50.41], [-8.17, 5.38, 50.3], [-7.92, 11.67, 49.02], [-10.29, 8.51, 49.09], [-11.31, 6.79, 47.89], [-8.49, 7.72, 47.74], [0.81, 1.15, 46.61], [-9.57, 6.04, 46.58], [-6.1, 10.93, 45.43], [-7.83, 5.22, 45.31], [-7.83, 11.75, 44.14], [-10.14, 8.48, 44.14], [-11.29, 6.85, 42.97], [-8.41, 7.67, 42.85], [-13.03, 7.67, 41.68], [-9.56, 6.04, 41.68], [-6.1, 10.93, 40.51], [-7.83, 5.22, 40.39], [-7.83, 11.75, 39.22], [-10.14, 8.48, 39.21], [-11.29, 6.85, 38.05], [-8.41, 7.67, 37.93], [-13.03, 7.67, 36.76], [-9.56, 6.04, 36.75], [-6.1, 10.93, 35.59], [-7.83, 5.22, 35.47], [-7.82, 11.76, 34.28], [-10.12, 8.49, 34.3], [-11.22, 6.85, 33.13], [-8.37, 7.72, 33.0], [-12.9, 7.76, 31.82], [-9.51, 6.01, 31.85], [-6.31, 11.2, 30.72], [-8.02, 4.91, 30.42], [-9.75, 8.67, 29.34]], "relaxed_positions_A": [[-6.93, 10.26, 7.99], [-9.23, 11.57, 7.19], [-9.23, 6.46, 9.61], [-6.93, 8.11, 9.73], [-6.92, 9.79, 12.0], [-9.23, 11.42, 12.0], [-9.23, 13.05, 14.3], [-6.92, 8.16, 14.3], [-6.92, 9.79, 16.61], [-9.23, 11.42, 16.61], [-9.23, 6.53, 18.92], [-6.92, 8.16, 18.92], [-6.92, 9.79, 21.23], [-9.23, 11.42, 21.23], [-9.23, 6.53, 23.53], [-6.92, 8.16, 23.53], [-7.16, 9.88, 25.79], [-9.35, 11.59, 26.04], [-9.06, 6.09, 28.24], [-6.97, 8.44, 28.25], [-6.93, 3.73, 7.99], [-9.23, 5.04, 7.19], [-4.62, 6.46, 9.61], [-2.31, 8.11, 9.73], [-2.31, 9.79, 12.0], [-9.23, 4.9, 12.0], [-9.23, 6.53, 14.3], [-2.31, 8.16, 14.3], [-6.92, 3.26, 16.61], [-9.23, 4.9, 16.61], [-4.62, 6.53, 18.92], [-2.31, 8.16, 18.92], [-2.31, 9.79, 21.23], [-9.23, 4.9, 21.23], [-4.62, 6.53, 23.53], [-2.31, 8.16, 23.53], [-7.0, 3.36, 25.65], [-9.29, 4.88, 25.72], [-4.78, 6.35, 28.04], [-3.08, 8.64, 28.06], [2.3, 3.73, 7.99], [-0.0, 5.04, 7.19], [-9.23, 12.99, 9.61], [-11.54, 8.11, 9.73], [2.31, 3.26, 12.0], [0.0, 4.9, 12.0], [0.0, 6.53, 14.3], [-11.54, 8.16, 14.3], [2.31, 3.26, 16.61], [0.0, 4.9, 16.61], [0.0, 0.0, 18.92], [-11.54, 8.16, 18.92], [-11.54, 9.79, 21.23], [0.0, 4.9, 21.23], [0.0, 0.0, 23.53], [-11.54, 8.16, 23.53], [2.24, 3.4, 25.79], [0.1, 5.22, 26.08], [-8.59, 12.65, 29.25], [-11.46, 7.54, 27.59], [-2.31, 3.73, 7.99], [-4.62, 5.04, 7.19], [-0.0, 6.46, 9.61], [-2.31, 1.58, 9.73], [-2.31, 3.26, 12.0], [-4.62, 4.9, 12.0], [-4.62, 6.53, 14.3], [-2.31, 1.63, 14.3], [-2.31, 3.26, 16.61], [-4.62, 4.9, 16.61], [0.0, 6.53, 18.92], [-2.31, 1.63, 18.92], [-2.31, 3.26, 21.23], [-4.62, 4.9, 21.23], [0.0, 6.53, 23.53], [-2.31, 1.63, 23.53], [-1.96, 3.57, 25.47], [-4.59, 4.79, 25.76], [-0.87, 9.14, 29.6], [-2.66, 2.51, 28.21], [-0.69, 5.57, 50.41], [1.77, 2.48, 50.43], [-9.31, 10.26, 50.31], [0.17, 3.49, 49.03], [2.42, 6.87, 49.1], [1.4, 5.14, 47.9], [4.22, 6.07, 47.76], [-0.33, 6.03, 46.63], [3.13, 4.39, 46.59], [-11.86, 9.28, 45.44], [-8.97, 10.1, 45.32], [0.26, 3.57, 44.15], [2.57, 6.83, 44.15], [1.41, 5.2, 42.98], [-9.55, 12.55, 42.86], [-0.32, 6.02, 41.69], [-10.7, 10.91, 41.69], [-11.86, 9.28, 40.52], [-8.97, 10.1, 40.4], [0.26, 3.57, 39.23], [2.57, 6.83, 39.23], [1.41, 5.2, 38.06], [-9.55, 12.55, 37.94], [-0.32, 6.02, 36.77], [-10.7, 10.91, 36.77], [-11.86, 9.28, 35.6], [-8.97, 10.1, 35.48], [0.26, 3.56, 34.34], [2.56, 6.87, 34.28], [1.39, 5.22, 33.15], [4.32, 6.12, 33.0], [-0.46, 5.86, 31.91], [3.13, 4.49, 31.76], [-11.72, 9.34, 30.47], [-8.94, 10.31, 30.57], [2.69, 7.02, 29.75], [-7.62, 8.83, 50.41], [-5.15, 5.74, 50.43], [-2.38, 7.0, 50.31], [-6.75, 6.75, 49.03], [-4.5, 10.13, 49.1], [-5.52, 8.41, 47.9], [-2.71, 9.33, 47.76], [-7.25, 9.29, 46.63], [-3.79, 7.66, 46.59], [-4.93, 6.02, 45.44], [-2.05, 6.83, 45.32], [-6.66, 6.83, 44.15], [-4.36, 10.1, 44.15], [-5.51, 8.46, 42.98], [-2.63, 9.28, 42.86], [-7.24, 9.28, 41.69], [-3.78, 7.65, 41.69], [-4.93, 6.02, 40.52], [-2.05, 6.83, 40.4], [-6.66, 6.83, 39.23], [-4.36, 10.1, 39.23], [-5.51, 8.46, 38.06], [-2.63, 9.28, 37.94], [-7.24, 9.28, 36.77], [-3.78, 7.65, 36.77], [-4.93, 6.02, 35.6], [-2.05, 6.83, 35.48], [-6.66, 6.88, 34.32], [-4.35, 10.07, 34.29], [-5.53, 8.49, 33.11], [-2.68, 9.14, 32.99], [-7.28, 9.5, 31.92], [-3.83, 7.44, 31.88], [-5.0, 5.88, 30.66], [-2.21, 6.38, 30.56], [-4.9, 9.96, 29.44], [-6.46, 3.94, 50.41], [0.62, 7.37, 50.43], [-1.23, 2.1, 50.31], [-0.98, 8.39, 49.03], [-3.35, 5.23, 49.1], [-4.37, 3.51, 47.9], [-1.55, 4.44, 47.76], [-6.1, 4.4, 46.63], [-2.64, 2.76, 46.59], [0.84, 7.65, 45.44], [-0.89, 1.94, 45.32], [-0.89, 8.47, 44.15], [-3.2, 5.2, 44.15], [-4.36, 3.57, 42.98], [-1.47, 4.39, 42.86], [-6.09, 4.39, 41.69], [-2.63, 2.76, 41.69], [0.84, 7.65, 40.52], [-0.89, 1.94, 40.4], [-0.89, 8.47, 39.23], [-3.2, 5.2, 39.23], [-4.36, 3.57, 38.06], [-1.47, 4.39, 37.94], [-6.09, 4.39, 36.77], [-2.63, 2.76, 36.77], [0.84, 7.65, 35.6], [-0.89, 1.94, 35.48], [-0.93, 8.46, 34.32], [-3.24, 5.18, 34.33], [-4.44, 3.57, 33.17], [-1.52, 4.27, 33.12], [-6.21, 4.26, 31.76], [-2.64, 2.6, 32.02], [0.64, 7.54, 30.86], [-0.78, 2.16, 30.76], [-3.35, 4.49, 29.73], [0.46, 0.67, 50.41], [-6.31, 10.64, 50.43], [-8.15, 5.36, 50.31], [-7.91, 11.65, 49.03], [-10.27, 8.5, 49.1], [-11.29, 6.77, 47.9], [-8.48, 7.7, 47.76], [0.83, 1.14, 46.63], [-9.56, 6.03, 46.59], [-6.09, 10.91, 45.44], [-7.82, 5.2, 45.32], [-7.82, 11.73, 44.15], [-10.13, 8.47, 44.15], [-11.28, 6.83, 42.98], [-8.39, 7.65, 42.86], [-13.01, 7.65, 41.69], [-9.55, 6.02, 41.69], [-6.09, 10.91, 40.52], [-7.82, 5.2, 40.4], [-7.82, 11.73, 39.23], [-10.13, 8.47, 39.23], [-11.28, 6.83, 38.06], [-8.39, 7.65, 37.94], [-13.01, 7.65, 36.77], [-9.55, 6.02, 36.77], [-6.09, 10.91, 35.6], [-7.82, 5.2, 35.48], [-7.8, 11.74, 34.29], [-10.1, 8.46, 34.32], [-11.2, 6.83, 33.14], [-8.35, 7.71, 33.01], [-12.88, 7.74, 31.83], [-9.48, 5.99, 31.87], [-6.28, 11.19, 30.74], [-7.99, 4.94, 30.4], [-9.78, 8.64, 29.32]], "largest_force_eV_per_A": 0.051}, "notes_on_the_results": {"warnings": ["PtS's bare levels, and so the dipole, are those of its partly filled plane, and may be far from a real surface's. So may the line-up, where the crystals hardly bond.", "The joined cell has rearranged, moving an atom of Cd in CdTe by 3.1 Å, and another search could end elsewhere.", "Alone, the slab of PtS has rearranged, moving an atom of Pt by 1.3 Å. Its bare levels are that slab's, and the work is measured against it."]}, "run_times": ["structure search with the learned potential PET-MAD and D3 (224 atoms): 560 s on 16 vCPUs (AMD EPYC).", "r²SCAN+rVV10 potentials and edges of a bulk crystal in our DFT code, 2 runs (2 to 4 atoms): 4 to 8 s each on 16 vCPUs (AMD EPYC, Intel Xeon).", "HSE06 band edges of a bulk crystal in our DFT code, 2 runs (2 to 4 atoms): 8 to 9 s each on 16 vCPUs (AMD EPYC, Intel Xeon).", "r²SCAN+rVV10 relaxation of a slab in our DFT code, 3 runs (80 to 224 atoms): 137 to 1,098 s each on 16 vCPUs (Intel Xeon).", "r²SCAN+rVV10 single point of a slab in our DFT code (224 atoms): 460 s on 60 vCPUs (AMD EPYC).", "r²SCAN+rVV10 single point of a slab in our DFT code, 2 runs (80 to 144 atoms): 142 to 192 s each on 16 vCPUs (AMD EPYC, Intel Xeon)."]}